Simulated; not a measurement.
{"material": "P6₃/m PrBr₃(10-10) on P-4m2 InGaAs₂(100) [zincblende (110)]", "family": "junctions of semiconductors and insulators", "design": {"substrate": "InGaAs2", "film": "PrBr3", "fit": 1}, "method": "One abrupt interface between two stoichiometric slabs in vacuum, at 0 K, with the film strained to the substrate. Indices are on the axes of each space group's standard setting. Each crystal was relaxed beforehand in r²SCAN+rVV10 in VASP. The learned potential PET-MAD ranked its faces and endings, and with D3 chose the arrangement, and but for magnetic metals and some other magnets set the film's thinning and inner displacements and each slab's far face, which DFT holds as they are. r²SCAN+rVV10 in our DFT code (PAW, 480 eV, dipole correction) relaxed up to 6 Å on each side of the interface, and the same atoms of each slab alone, for up to three pairs of endings. The values are those of the pair with the highest work of separation less the cost of its two cuts, which is the potential's less what the bare slabs gain in DFT. Band edges are those of the unstrained bulk crystals in HSE06, plus any spin–orbit shift from r²SCAN in VASP, lined up by the atoms' potentials in each slab's middle, and followed to the interface along any field there.", "check_against_measurements": {"summary": "The valence offsets were compared with published measurements on 103 pairs, whatever face was measured, and the conduction offsets on 40, many of them derived from measured gaps. They were 0.91 and 0.93 eV off (root mean square). Half of the valence offsets were within 0.38 eV, but 19 missed by over 1 eV, and the worst by 3.9 eV. Sorted afterwards, those with a face that is said to be made neutral by a partly filled plane, or with a warning of a field, did no better than predicting no change, and those with a gap of over 6 eV were about 1.2 eV off. The work and the dipole are unchecked. About a fifth of the library was added after this comparison: most of its magnets, ordered alloys and semimetals, every crystal of over 24 atoms, and those with Pr, Nd or a noble gas.", "properties": {"valence offset": {"bar": "missed, with a mean error in a change of 0.92 eV, against a bar of 0.35 and 1.76 for predicting no change", "least_change_taken_as_resolved": "0.95 eV"}, "conduction offset": {"bar": "missed, with a mean error in a change of 0.70 eV, against a bar of 0.35 and 1.42 for predicting no change", "least_change_taken_as_resolved": "0.95 eV"}}}, "warnings": ["Under this face, InGaAs₂'s ordered cell has planes with unlike shares of In and Ga, where a random alloy's are alike. So its bare levels and the values belong to this ordering and ending, and needn't be the alloy's.", "The 4f electrons of Pr are held in the core, as for a trivalent atom, by pslibrary's PAW files with an added f projector that was set by agreement with VASP.", "InGaAs₂ is a small ordered cell, which stands for a crystal whose mixed atoms are usually disordered. Its gap and band edges may differ from a random one's by a few tenths of an eV.", "In real PrBr₃, 4f levels can lie inside this gap, which may then be narrower by over 1 eV, with a higher valence edge, and neither code has them.", "Nothing tests how far the two crystals would react in time, or whether this interface could be grown. Other faces, endings or oxygen contents can give very different values."], "substrate": {"formula": "InGaAs2", "space_group": "P-4m2", "lattice_lengths_A": [4.129, 4.129, 5.929], "face": "(100)", "cells_in_the_ending": 1, "outer_planes_before_relaxing": "InAs, GaAs at 2.1 Å", "on_the_relaxed_bare_face": "each element's outermost atom lies at a depth of 0.0 Å for As, 0.6 Å for In and 2.2 Å for Ga", "hse06_gap_eV": 0.56, "r2scan_rvv10_gap_without_spin_orbit_coupling_eV": 0.33, "spin_orbit_coupling_included": true, "bare_ionisation_energy_eV": 4.94, "bare_electron_affinity_eV": 4.38}, "film": {"formula": "PrBr3", "space_group": "P6_3/m", "lattice_lengths_A": [7.934, 7.934, 4.442], "face": "(10-10)", "cells_in_the_ending": 1, "outer_planes_before_relaxing": "Br, PrBr at 1.6 Å, Br at 2.0 Å", "on_the_relaxed_bare_face": "each element's outermost atom lies at a depth of 0.0 Å for Br and 1.8 Å for Pr", "note": "The lattice lengths are the unstrained crystal's, and the bare levels the strained film's.", "hse06_gap_eV": 4.31, "r2scan_rvv10_gap_without_spin_orbit_coupling_eV": 3.87, "spin_orbit_coupling_included": true, "bare_ionisation_energy_eV": 7.69, "bare_electron_affinity_eV": 3.38}, "fit": "4 cells of PrBr₃(10-10) on 6 of InGaAs₂(100), with [1-210] along [010], in 146.9 Å² and 240 atoms; the film is strained by +4.1% and +0.1% in the plane and −1.6% along its normal", "values": {"valence_offset_eV": -2.75, "conduction_offset_eV": 1.0, "work_of_separation_J_per_m2": 0.21, "shortest_distance_across_A": 2.81, "interface_dipole_eV": 0.0, "alignment": "straddling (type I), with the lower conduction edge in InGaAs₂ and the higher valence edge in InGaAs₂"}, "standard_errors": {"valence_offset_eV": 0.12, "conduction_offset_eV": 0.12, "shortest_distance_across_A": 0.08}, "definitions": {"valence_offset_eV": "The film's valence edge less the substrate's.", "conduction_offset_eV": "The film's conduction edge less the substrate's.", "work_of_separation_J_per_m2": "The energy to part the interface into two relaxed slabs, with the film still strained.", "shortest_distance_across_A": "The shortest distance between an atom of the substrate and one of the film.", "interface_dipole_eV": "How far joining raises the film's levels against the substrate's, from where a common vacuum level puts them.", "standard_errors": "Rough allowances for tied endings, a field in a slab, charge in r²SCAN's bands or a semimetal's gap on the k-mesh. They aren't statistical, and leave out the method's own error."}, "search": ["the learned potential PET-MAD, with D3's dispersion, relaxed 32 placings of 2 pairs of endings, and has a work of separation of 0.27 J/m² for this one", "InGaAs₂ ends, before relaxing and in one cell of its face, in InAs, GaAs at 2.1 Å", "PrBr₃ ends, before relaxing and in one cell of its face, in Br, PrBr at 1.6 Å, Br at 2.0 Å", "InGaAs₂'s indices are on its ordered cell's axes, and its (100) is the (110) face of its parent zincblende", "the potential has no spin, and was given La in place of Pr"], "other_endings": ["in the same DFT with InGaAs₂ ending in GaAs, InAs at 2.1 Å, which ranks 0.01 J/m² behind: valence offset −2.51 eV, conduction offset +1.24 eV, dipole +0.00 eV and work of separation 0.20 J/m², with a bare ionisation energy of 5.18 eV for InGaAs₂ and Br–Ga nearest across (its joined cell's furthest atom, of Ga, moved 0.71 Å)", "another pair of endings ties with the first, in this ranking or in the potential's alone, so its values could have come first"], "bonding": "shortest distance across 2.81 Å (Br–In, the film's atom first); contacts within 1.17 times their covalent radii and 0.7 Å of both atoms' shortest: Br–In 1.4 per nm² at 2.81–2.90 Å, Pr–As 1.4 per nm² at 3.33–3.76 Å", "structure": {"cell_A": [[8.257, 0.0, 0.0], [0.0, 17.787, 0.0], [0.0, 0.0, 57.6]], "symbols": "Ga As In As Ga As In As Ga As In As Ga As In As Ga As In As Ga As In As Ga As In As Ga As In As Ga As In As Ga As In As Ga As In As Ga As In As Ga As In As Ga As In As Ga As In As Ga As In As Ga As In As Ga As In As Ga As In As Ga As In As Ga As In As Ga As In As Ga As In As Ga As In As Ga As In As Ga As In As Ga As In As Ga As In As Ga As In As Ga As In As Ga As In As Ga As In As Ga As In As Ga As In As Ga As In As Ga As In As Br Br Pr Br Br Pr Br Br Br Br Pr Br Br Pr Br Br Br Br Pr Br Br Pr Br Br Br Br Pr Br Br Pr Br Br Br Br Pr Br Br Pr Br Br Br Br Pr Br Br Pr Br Br Br Br Pr Br Br Pr Br Br Br Br Pr Br Br Pr Br Br Br Br Pr Br Br Pr Br Br Br Br Pr Br Br Pr Br Br Br Br Pr Br Br Pr Br Br Br Br Pr Br Br Pr Br Br", "substrate_atoms": 144, "positions_from_the_learned_potential_A": [[2.06, 2.57, 7.31], [8.25, 1.47, 6.54], [0.0, 0.03, 8.78], [2.06, 4.35, 8.97], [2.07, 2.94, 11.01], [0.0, 1.56, 10.95], [0.0, 0.0, 13.05], [2.06, 4.33, 13.05], [2.06, 2.96, 15.11], [0.0, 1.6, 15.11], [0.0, 0.0, 17.18], [2.06, 4.33, 17.18], [2.06, 2.96, 19.24], [0.0, 1.6, 19.24], [0.0, 0.0, 21.31], [2.06, 4.33, 21.31], [2.06, 2.96, 23.37], [0.0, 1.6, 23.37], [8.26, 17.75, 25.4], [2.07, 4.33, 25.41], [2.05, 2.98, 27.48], [0.01, 1.57, 27.46], [0.02, 17.47, 29.23], [2.06, 4.01, 29.69], [2.06, 8.5, 7.31], [8.25, 7.4, 6.54], [0.0, 5.96, 8.78], [2.06, 10.27, 8.97], [2.07, 8.87, 11.01], [0.0, 7.49, 10.95], [0.0, 5.93, 13.05], [2.06, 10.26, 13.05], [2.06, 8.89, 15.11], [0.0, 7.53, 15.11], [0.0, 5.93, 17.18], [2.06, 10.26, 17.18], [2.06, 8.89, 19.24], [0.0, 7.53, 19.24], [0.0, 5.93, 21.31], [2.06, 10.26, 21.31], [2.06, 8.89, 23.37], [0.0, 7.53, 23.37], [0.0, 5.94, 25.44], [2.06, 10.23, 25.45], [2.08, 8.93, 27.6], [0.01, 7.52, 27.56], [0.01, 5.47, 29.16], [2.07, 10.09, 29.76], [2.06, 14.43, 7.31], [8.25, 13.33, 6.54], [0.0, 11.89, 8.78], [2.06, 16.2, 8.97], [2.07, 14.8, 11.01], [0.0, 13.42, 10.95], [0.0, 11.86, 13.05], [2.06, 16.19, 13.05], [2.06, 14.82, 15.11], [0.0, 13.46, 15.11], [0.0, 11.86, 17.18], [2.06, 16.19, 17.18], [2.06, 14.82, 19.24], [0.0, 13.46, 19.24], [0.0, 11.86, 21.31], [2.06, 16.19, 21.31], [2.06, 14.82, 23.37], [0.0, 13.46, 23.37], [8.26, 11.86, 25.43], [2.07, 16.17, 25.42], [2.07, 14.9, 27.56], [0.01, 13.53, 27.49], [0.05, 11.5, 29.08], [2.07, 16.0, 29.76], [6.19, 2.57, 7.31], [4.12, 1.47, 6.54], [4.13, 0.03, 8.78], [6.19, 4.35, 8.97], [6.19, 2.94, 11.01], [4.13, 1.56, 10.95], [4.13, 0.0, 13.05], [6.19, 4.33, 13.05], [6.19, 2.96, 15.11], [4.13, 1.6, 15.11], [4.13, 0.0, 17.18], [6.19, 4.33, 17.18], [6.19, 2.96, 19.24], [4.13, 1.6, 19.24], [4.13, 0.0, 21.31], [6.19, 4.33, 21.31], [6.19, 2.96, 23.37], [4.13, 1.6, 23.37], [4.14, 17.76, 25.4], [6.2, 4.32, 25.44], [6.21, 2.91, 27.5], [4.12, 1.61, 27.43], [4.07, 17.52, 29.17], [6.19, 4.02, 29.68], [6.19, 8.5, 7.31], [4.12, 7.4, 6.54], [4.13, 5.96, 8.78], [6.19, 10.27, 8.97], [6.19, 8.87, 11.01], [4.13, 7.49, 10.95], [4.13, 5.93, 13.05], [6.19, 10.26, 13.05], [6.19, 8.89, 15.11], [4.13, 7.53, 15.11], [4.13, 5.93, 17.18], [6.19, 10.26, 17.18], [6.19, 8.89, 19.24], [4.13, 7.53, 19.24], [4.13, 5.93, 21.31], [6.19, 10.26, 21.31], [6.19, 8.89, 23.37], [4.13, 7.53, 23.37], [4.13, 5.95, 25.46], [6.19, 10.24, 25.43], [6.21, 8.93, 27.55], [4.14, 7.53, 27.57], [4.12, 5.48, 29.17], [6.25, 10.11, 29.68], [6.19, 14.43, 7.31], [4.12, 13.33, 6.54], [4.13, 11.89, 8.78], [6.19, 16.2, 8.97], [6.19, 14.8, 11.01], [4.13, 13.42, 10.95], [4.13, 11.86, 13.05], [6.19, 16.19, 13.05], [6.19, 14.82, 15.11], [4.13, 13.46, 15.11], [4.13, 11.86, 17.18], [6.19, 16.19, 17.18], [6.19, 14.82, 19.24], [4.13, 13.46, 19.24], [4.13, 11.86, 21.31], [6.19, 16.19, 21.31], [6.19, 14.82, 23.37], [4.13, 13.46, 23.37], [4.13, 11.87, 25.45], [6.19, 16.15, 25.47], [6.16, 14.83, 27.62], [4.11, 13.48, 27.53], [4.15, 11.59, 29.3], [6.17, 16.11, 29.76], [2.28, 7.51, 51.06], [7.4, 7.51, 49.6], [1.35, 9.74, 49.25], [4.52, 9.73, 49.01], [2.21, 7.51, 47.3], [5.45, 7.51, 47.09], [7.59, 9.73, 46.82], [4.21, 9.74, 45.36], [6.74, 7.5, 44.17], [3.31, 7.52, 42.76], [5.46, 9.73, 42.48], [0.46, 9.73, 42.19], [6.36, 7.51, 40.58], [1.36, 7.5, 40.29], [3.51, 9.72, 40.01], [0.09, 9.74, 38.6], [2.61, 7.5, 37.41], [7.47, 7.46, 36.13], [1.31, 9.75, 35.8], [4.65, 9.78, 35.8], [2.17, 7.51, 33.96], [5.45, 7.58, 33.93], [7.63, 9.7, 33.28], [4.24, 9.61, 32.26], [2.28, 11.96, 51.06], [7.4, 11.96, 49.6], [1.35, 14.18, 49.25], [4.52, 14.18, 49.01], [2.21, 11.96, 47.3], [5.45, 11.96, 47.09], [7.59, 14.18, 46.82], [4.21, 14.19, 45.36], [6.74, 11.95, 44.17], [3.31, 11.96, 42.76], [5.46, 14.18, 42.48], [0.46, 14.17, 42.19], [6.36, 11.96, 40.58], [1.36, 11.95, 40.29], [3.51, 14.17, 40.01], [0.09, 14.19, 38.6], [2.61, 11.95, 37.41], [7.46, 12.04, 36.03], [1.34, 14.21, 35.69], [4.6, 14.32, 35.27], [2.21, 11.94, 33.88], [5.44, 11.86, 33.73], [7.56, 14.06, 32.98], [4.31, 13.52, 31.53], [2.28, 16.41, 51.06], [7.4, 16.4, 49.6], [1.35, 0.84, 49.25], [4.52, 0.84, 49.01], [2.21, 16.41, 47.3], [5.45, 16.4, 47.09], [7.59, 0.84, 46.82], [4.21, 0.85, 45.36], [6.74, 16.39, 44.17], [3.31, 16.41, 42.76], [5.46, 0.84, 42.48], [0.46, 0.83, 42.19], [6.36, 16.4, 40.58], [1.36, 16.4, 40.29], [3.51, 0.83, 40.01], [0.09, 0.85, 38.6], [2.61, 16.39, 37.41], [7.52, 16.49, 35.64], [1.47, 0.82, 35.65], [4.65, 0.79, 35.13], [2.27, 16.35, 33.62], [5.45, 16.33, 33.09], [7.51, 0.83, 32.62], [4.09, 1.0, 31.64], [2.28, 3.07, 51.06], [7.4, 3.06, 49.6], [1.35, 5.29, 49.25], [4.52, 5.29, 49.01], [2.21, 3.07, 47.3], [5.45, 3.06, 47.09], [7.59, 5.28, 46.82], [4.21, 5.29, 45.36], [6.74, 3.05, 44.17], [3.31, 3.07, 42.76], [5.46, 5.28, 42.48], [0.46, 5.28, 42.19], [6.36, 3.06, 40.58], [1.36, 3.06, 40.29], [3.51, 5.28, 40.01], [0.09, 5.29, 38.6], [2.61, 3.05, 37.41], [7.5, 2.93, 35.72], [1.33, 5.25, 35.74], [4.64, 5.12, 35.5], [2.27, 3.11, 33.73], [5.49, 3.15, 33.29], [7.6, 5.4, 33.1], [4.22, 5.69, 32.01]], "relaxed_positions_A": [[2.06, 2.57, 7.31], [8.25, 1.47, 6.54], [0.0, 0.03, 8.78], [2.06, 4.35, 8.97], [2.07, 2.94, 11.01], [0.0, 1.56, 10.95], [0.0, 0.0, 13.05], [2.06, 4.33, 13.05], [2.06, 2.96, 15.11], [0.0, 1.6, 15.11], [0.0, 0.0, 17.18], [2.06, 4.33, 17.18], [2.06, 2.96, 19.24], [0.0, 1.6, 19.24], [0.0, 0.0, 21.31], [2.06, 4.33, 21.31], [2.06, 2.96, 23.37], [0.0, 1.6, 23.37], [8.25, 17.74, 25.4], [2.07, 4.33, 25.41], [2.05, 2.99, 27.49], [0.02, 1.57, 27.46], [0.06, 17.5, 29.24], [2.06, 4.02, 29.69], [2.06, 8.5, 7.31], [8.25, 7.4, 6.54], [0.0, 5.96, 8.78], [2.06, 10.27, 8.97], [2.07, 8.87, 11.01], [0.0, 7.49, 10.95], [0.0, 5.93, 13.05], [2.06, 10.26, 13.05], [2.06, 8.89, 15.11], [0.0, 7.53, 15.11], [0.0, 5.93, 17.18], [2.06, 10.26, 17.18], [2.06, 8.89, 19.24], [0.0, 7.53, 19.24], [0.0, 5.93, 21.31], [2.06, 10.26, 21.31], [2.06, 8.89, 23.37], [0.0, 7.53, 23.37], [0.0, 5.93, 25.44], [2.07, 10.24, 25.45], [2.08, 8.92, 27.57], [0.01, 7.51, 27.55], [0.02, 5.49, 29.18], [2.06, 10.07, 29.74], [2.06, 14.43, 7.31], [8.25, 13.33, 6.54], [0.0, 11.89, 8.78], [2.06, 16.2, 8.97], [2.07, 14.8, 11.01], [0.0, 13.42, 10.95], [0.0, 11.86, 13.05], [2.06, 16.19, 13.05], [2.06, 14.82, 15.11], [0.0, 13.46, 15.11], [0.0, 11.86, 17.18], [2.06, 16.19, 17.18], [2.06, 14.82, 19.24], [0.0, 13.46, 19.24], [0.0, 11.86, 21.31], [2.06, 16.19, 21.31], [2.06, 14.82, 23.37], [0.0, 13.46, 23.37], [8.26, 11.86, 25.44], [2.08, 16.17, 25.42], [2.07, 14.91, 27.56], [0.01, 13.53, 27.5], [0.06, 11.51, 29.08], [2.08, 15.99, 29.76], [6.19, 2.57, 7.31], [4.12, 1.47, 6.54], [4.13, 0.03, 8.78], [6.19, 4.35, 8.97], [6.19, 2.94, 11.01], [4.13, 1.56, 10.95], [4.13, 0.0, 13.05], [6.19, 4.33, 13.05], [6.19, 2.96, 15.11], [4.13, 1.6, 15.11], [4.13, 0.0, 17.18], [6.19, 4.33, 17.18], [6.19, 2.96, 19.24], [4.13, 1.6, 19.24], [4.13, 0.0, 21.31], [6.19, 4.33, 21.31], [6.19, 2.96, 23.37], [4.13, 1.6, 23.37], [4.14, 17.77, 25.4], [6.2, 4.31, 25.45], [6.22, 2.92, 27.52], [4.12, 1.62, 27.43], [4.08, 17.52, 29.17], [6.21, 4.02, 29.71], [6.19, 8.5, 7.31], [4.12, 7.4, 6.54], [4.13, 5.96, 8.78], [6.19, 10.27, 8.97], [6.19, 8.87, 11.01], [4.13, 7.49, 10.95], [4.13, 5.93, 13.05], [6.19, 10.26, 13.05], [6.19, 8.89, 15.11], [4.13, 7.53, 15.11], [4.13, 5.93, 17.18], [6.19, 10.26, 17.18], [6.19, 8.89, 19.24], [4.13, 7.53, 19.24], [4.13, 5.93, 21.31], [6.19, 10.26, 21.31], [6.19, 8.89, 23.37], [4.13, 7.53, 23.37], [4.14, 5.94, 25.45], [6.19, 10.24, 25.43], [6.22, 8.93, 27.53], [4.15, 7.53, 27.56], [4.13, 5.48, 29.16], [6.27, 10.1, 29.66], [6.19, 14.43, 7.31], [4.12, 13.33, 6.54], [4.13, 11.89, 8.78], [6.19, 16.2, 8.97], [6.19, 14.8, 11.01], [4.13, 13.42, 10.95], [4.13, 11.86, 13.05], [6.19, 16.19, 13.05], [6.19, 14.82, 15.11], [4.13, 13.46, 15.11], [4.13, 11.86, 17.18], [6.19, 16.19, 17.18], [6.19, 14.82, 19.24], [4.13, 13.46, 19.24], [4.13, 11.86, 21.31], [6.19, 16.19, 21.31], [6.19, 14.82, 23.37], [4.13, 13.46, 23.37], [4.13, 11.87, 25.45], [6.19, 16.14, 25.49], [6.17, 14.83, 27.65], [4.11, 13.49, 27.54], [4.15, 11.53, 29.23], [6.19, 16.13, 29.8], [2.24, 7.53, 51.03], [7.36, 7.53, 49.56], [1.31, 9.75, 49.22], [4.48, 9.75, 48.98], [2.17, 7.53, 47.27], [5.41, 7.52, 47.06], [7.55, 9.74, 46.79], [4.18, 9.75, 45.33], [6.7, 7.52, 44.13], [3.27, 7.53, 42.72], [5.42, 9.75, 42.45], [0.42, 9.74, 42.16], [6.32, 7.52, 40.55], [1.32, 7.52, 40.26], [3.47, 9.74, 39.98], [0.05, 9.75, 38.57], [2.57, 7.52, 37.38], [7.45, 7.49, 36.12], [1.28, 9.76, 35.76], [4.63, 9.79, 35.8], [2.17, 7.54, 33.95], [5.44, 7.59, 33.93], [7.61, 9.72, 33.29], [4.26, 9.63, 32.27], [2.24, 11.97, 51.03], [7.36, 11.97, 49.56], [1.31, 14.2, 49.22], [4.48, 14.19, 48.98], [2.17, 11.97, 47.27], [5.41, 11.97, 47.06], [7.55, 14.19, 46.79], [4.18, 14.2, 45.33], [6.7, 11.96, 44.13], [3.27, 11.98, 42.72], [5.42, 14.19, 42.45], [0.42, 14.19, 42.16], [6.32, 11.97, 40.55], [1.32, 11.97, 40.26], [3.47, 14.19, 39.98], [0.05, 14.2, 38.57], [2.57, 11.96, 37.38], [7.45, 12.04, 36.02], [1.32, 14.22, 35.63], [4.58, 14.32, 35.3], [2.2, 11.93, 33.86], [5.43, 11.89, 33.75], [7.59, 14.05, 33.04], [4.35, 13.61, 31.63], [2.24, 16.42, 51.03], [7.36, 16.42, 49.56], [1.31, 0.86, 49.22], [4.48, 0.85, 48.98], [2.17, 16.42, 47.27], [5.41, 16.42, 47.06], [7.55, 0.85, 46.79], [4.18, 0.86, 45.33], [6.7, 16.41, 44.13], [3.27, 16.43, 42.72], [5.42, 0.85, 42.45], [0.42, 0.85, 42.16], [6.32, 16.42, 40.55], [1.32, 16.41, 40.26], [3.47, 0.85, 39.98], [0.05, 0.86, 38.57], [2.57, 16.41, 37.38], [7.51, 16.48, 35.67], [1.43, 0.83, 35.57], [4.6, 0.81, 35.15], [2.25, 16.35, 33.61], [5.44, 16.3, 33.03], [7.53, 0.85, 32.74], [4.11, 1.02, 31.67], [2.24, 3.08, 51.03], [7.36, 3.08, 49.56], [1.31, 5.3, 49.22], [4.48, 5.3, 48.98], [2.17, 3.08, 47.27], [5.41, 3.08, 47.06], [7.55, 5.3, 46.79], [4.18, 5.31, 45.33], [6.7, 3.07, 44.13], [3.27, 3.09, 42.72], [5.42, 5.3, 42.45], [0.42, 5.3, 42.16], [6.32, 3.08, 40.55], [1.32, 3.07, 40.26], [3.47, 5.29, 39.98], [0.05, 5.31, 38.57], [2.57, 3.07, 37.38], [7.49, 2.97, 35.74], [1.31, 5.27, 35.7], [4.61, 5.16, 35.52], [2.23, 3.14, 33.72], [5.48, 3.16, 33.3], [7.6, 5.43, 33.14], [4.23, 5.7, 32.05]], "largest_force_eV_per_A": 0.045}, "run_times": ["structure search with the learned potential PET-MAD and D3 (240 atoms): 416 s on 16 vCPUs (AMD EPYC).", "r²SCAN+rVV10 potentials and edges of a bulk crystal in our DFT code, 2 runs (4 to 8 atoms): 6 to 11 s each on 16 vCPUs (AMD EPYC, Intel Xeon).", "HSE06 band edges of a bulk crystal in our DFT code (4 atoms): 7 s on 16 vCPUs (AMD EPYC).", "HSE06 band edges of a bulk crystal in our DFT code (8 atoms): 16 s on 16 vCPUs (AMD EPYC).", "r²SCAN+rVV10 relaxation of a slab in our DFT code, 5 runs (96 to 240 atoms): 70 to 1,544 s each on 16 vCPUs (AMD EPYC, Intel Xeon).", "r²SCAN+rVV10 single point of a slab in our DFT code, 2 runs (240 atoms): 586 to 653 s each on 60 vCPUs (AMD EPYC, Intel Xeon).", "r²SCAN+rVV10 single point of a slab in our DFT code, 3 runs (96 to 144 atoms): 71 to 368 s each on 16 vCPUs (AMD EPYC)."]}